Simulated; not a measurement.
{"material": "Fd-3m Si(100) on F-43m GaSb(100)", "family": "junctions of semiconductors and insulators", "design": {"substrate": "GaSb", "film": "Si", "fit": 1}, "method": "One abrupt interface between two stoichiometric slabs in vacuum, at 0 K, with the film strained to the substrate. Indices are on the axes of each space group's standard setting. Each crystal was relaxed beforehand in r²SCAN+rVV10 in VASP. The learned potential PET-MAD ranked its faces and endings, and with D3 chose the arrangement, and but for magnetic metals and some other magnets set the film's thinning and inner displacements and each slab's far face, which DFT holds as they are. r²SCAN+rVV10 in our DFT code (PAW, 480 eV, dipole correction) relaxed up to 6 Å on each side of the interface, and the same atoms of each slab alone, for up to three pairs of endings. The values are those of the pair with the highest work of separation less the cost of its two cuts, which is the potential's less what the bare slabs gain in DFT. Band edges are those of the unstrained bulk crystals in HSE06, plus any spin–orbit shift from r²SCAN in VASP, lined up by the atoms' potentials in each slab's middle, and followed to the interface along any field there.", "check_against_measurements": {"summary": "The valence offsets were compared with published measurements on 103 pairs, whatever face was measured, and the conduction offsets on 40, many of them derived from measured gaps. They were 0.91 and 0.93 eV off (root mean square). Half of the valence offsets were within 0.38 eV, but 19 missed by over 1 eV, and the worst by 3.9 eV. Sorted afterwards, those with a face that is said to be made neutral by a partly filled plane, or with a warning of a field, did no better than predicting no change, and those with a gap of over 6 eV were about 1.2 eV off. The work and the dipole are unchecked. About a fifth of the library was added after this comparison: most of its magnets, ordered alloys and semimetals, every crystal of over 24 atoms, and those with Pr, Nd or a noble gas.", "properties": {"valence offset": {"bar": "missed, with a mean error in a change of 0.92 eV, against a bar of 0.35 and 1.76 for predicting no change", "least_change_taken_as_resolved": "0.95 eV"}, "conduction offset": {"bar": "missed, with a mean error in a change of 0.70 eV, against a bar of 0.35 and 1.42 for predicting no change", "least_change_taken_as_resolved": "0.95 eV"}}}, "known_limit": "Our DFT code often warns that a k-mesh, which is shifted off Γ, lacks the crystal's symmetry. For 107 bulk crystals with that warning, the HSE06 gaps were within 0.1 eV of VASP's. Its effect on the slabs is untested. A slab of diamond, Si, Ge or a Si–Ge alloy has its far face, away from the interface, capped with hydrogen, which the counts of atoms include.", "warnings": ["GaSb's bare levels, and so the dipole, are those of its partly filled plane, and may be far from a real surface's.", "Nothing tests whether the two crystals would react, or whether this interface could be grown. Other faces, endings or oxygen contents can give very different values."], "caution": "Some of these results are doubtful; see the notes after them.", "substrate": {"formula": "GaSb", "space_group": "F-43m", "lattice_lengths_A": [6.11, 6.11, 6.11], "face": "(100)", "cells_in_the_ending": 2, "outer_planes_before_relaxing": "Ga, Sb₂ at 1.5 Å", "hse06_gap_eV": 0.61, "r2scan_rvv10_gap_without_spin_orbit_coupling_eV": 0.49, "spin_orbit_coupling_included": true, "bare_ionisation_energy_eV": 4.34, "bare_electron_affinity_eV": 3.73}, "film": {"formula": "Si", "space_group": "Fd-3m", "lattice_lengths_A": [5.431, 5.431, 5.431], "face": "(100)", "cells_in_the_ending": 1, "outer_planes_before_relaxing": "Si, Si at 1.4 Å, Si at 2.7 Å", "note": "The lattice lengths are the unstrained crystal's, and the bare levels the strained film's.", "hse06_gap_eV": 1.12, "r2scan_rvv10_gap_without_spin_orbit_coupling_eV": 0.72, "spin_orbit_coupling_included": false, "bare_ionisation_energy_eV": 5.26, "bare_electron_affinity_eV": 4.15}, "fit": "5 cells of Si(100) on 4 of GaSb(100), with [01-3] along [01-1], in 74.7 Å² and 159 atoms; the film is strained by +0.6% and +0.6% in the plane and −0.5% along its normal", "values": {"valence_offset_eV": -0.39, "conduction_offset_eV": 0.11, "work_of_separation_J_per_m2": 1.61, "shortest_distance_across_A": 2.38, "interface_dipole_eV": 0.53, "alignment": "between types I and II, as the two conduction edges are nearly level"}, "standard_errors": {}, "definitions": {"valence_offset_eV": "The film's valence edge less the substrate's.", "conduction_offset_eV": "The film's conduction edge less the substrate's.", "work_of_separation_J_per_m2": "The energy to part the interface into two relaxed slabs, with the film still strained.", "shortest_distance_across_A": "The shortest distance between an atom of the substrate and one of the film.", "interface_dipole_eV": "How far joining raises the film's levels against the substrate's, from where a common vacuum level puts them."}, "search": ["the learned potential PET-MAD, with D3's dispersion, relaxed 32 placings of 2 pairs of endings, and has a work of separation of 1.58 J/m² for this one", "GaSb(100) is made neutral by a partly filled outer plane, and ends, before relaxing and in 2 cells of its face, in Ga, Sb₂ at 1.5 Å", "Si ends, before relaxing and in one cell of its face, in Si, Si at 1.4 Å, Si at 2.7 Å"], "other_endings": ["in the same DFT with GaSb ending in Sb, Ga₂ at 1.5 Å, which ranks 0.11 J/m² behind: valence offset −0.37 eV, conduction offset +0.13 eV, dipole +0.41 eV and work of separation 1.78 J/m² (its joined cell's furthest atom, of Sb, moved 1.54 Å; less sure, for next to no gap in the joined cell, states deep in a bare slab's gap, a rearranged joined cell and a rearranged bare slab)"], "bonding": "shortest distance across 2.38 Å (Si–Ga, the film's atom first); contacts within 1.17 times their covalent radii and 0.7 Å of both atoms' shortest: Si–Ga 4.0 per nm² at 2.38–2.52 Å, Si–Sb 4.0 per nm² at 2.65–2.73 Å", "structure": {"cell_A": [[0.0, 8.64, 0.0], [-8.64, 0.0, 0.0], [0.0, 0.0, 60.48]], "symbols": "Ga Sb Sb Ga Ga Sb Sb Ga Ga Sb Sb Ga Ga Sb Sb Ga Ga Sb Sb Ga Ga Sb Sb Ga Ga Sb Sb Ga Ga Sb Sb Ga Ga Sb Sb Ga Ga Sb Sb Ga Ga Sb Sb Ga Ga Sb Sb Ga Ga Sb Sb Ga Ga Sb Sb Ga Ga Sb Sb Ga Ga Sb Sb Ga Si Si Si Si Si Si Si Si Si Si Si Si Si Si Si Si Si H H Si Si Si Si Si Si Si Si Si Si Si Si Si Si Si Si Si H H Si Si Si Si Si Si Si Si Si Si Si Si Si Si Si Si Si H H Si Si Si Si Si Si Si Si Si Si Si Si Si Si Si Si Si H H Si Si Si Si Si Si Si Si Si Si Si Si Si Si Si Si Si H H", "substrate_atoms": 64, "positions_from_the_learned_potential_A": [[-4.31, 4.32, 6.98], [-6.8, 4.32, 7.1], [-1.82, 4.32, 7.1], [-2.16, 6.48, 8.7], [-2.16, 2.16, 8.71], [-8.64, 2.15, 10.28], [-0.0, 6.49, 10.28], [-0.0, 0.0, 11.8], [-0.0, 4.32, 11.8], [-6.48, 4.32, 13.32], [-2.16, 4.32, 13.32], [-6.48, 2.16, 14.85], [-6.48, 6.48, 14.85], [-0.0, 2.16, 16.38], [-0.0, 6.48, 16.38], [-4.32, 4.32, 17.91], [0.0, 4.32, 17.91], [-6.48, 4.32, 19.43], [-2.16, 4.32, 19.43], [-6.48, 2.16, 20.96], [-2.16, 2.16, 20.96], [0.0, 2.16, 22.49], [-0.0, 6.48, 22.49], [-4.32, 4.32, 24.01], [0.0, 4.32, 24.01], [-6.51, 4.31, 25.58], [-2.12, 4.33, 25.51], [-2.33, 6.46, 27.01], [-2.06, 2.2, 27.07], [-8.5, 2.18, 28.67], [-0.36, 6.92, 28.69], [-7.97, 4.66, 29.34], [-8.63, 8.64, 6.98], [-2.48, 0.0, 7.1], [-6.14, 8.64, 7.1], [-6.48, 2.16, 8.7], [-6.48, 6.48, 8.71], [-4.32, 6.47, 10.28], [-4.32, 2.17, 10.28], [-4.32, 4.32, 11.8], [-4.32, 0.0, 11.8], [-2.16, 0.0, 13.32], [-6.48, 0.0, 13.32], [-2.16, 6.48, 14.85], [-2.16, 2.16, 14.85], [-4.32, 6.48, 16.38], [-4.32, 2.16, 16.38], [0.0, 0.0, 17.91], [-4.32, 0.0, 17.91], [-2.16, 8.64, 19.43], [-6.48, 0.0, 19.43], [-2.16, 6.48, 20.96], [-6.48, 6.48, 20.96], [-4.32, 6.48, 22.49], [-4.32, 2.16, 22.49], [0.0, 0.0, 24.01], [-4.32, 0.0, 24.01], [-2.17, 0.02, 25.54], [-6.48, 0.06, 25.57], [-6.29, 2.17, 27.19], [-6.5, 6.54, 27.04], [-4.44, 6.02, 28.49], [-4.07, 2.11, 28.75], [-4.03, 8.24, 29.75], [-7.02, 5.08, 52.56], [-0.11, 5.94, 51.23], [-7.88, 7.66, 49.89], [-6.16, 6.8, 48.54], [-7.02, 5.07, 47.19], [-0.1, 5.94, 45.84], [-7.88, 7.66, 44.49], [-6.15, 6.8, 43.14], [-7.02, 5.07, 41.78], [-0.1, 5.94, 40.43], [-7.88, 7.66, 39.08], [-6.15, 6.8, 37.73], [-7.02, 5.07, 36.38], [-0.16, 5.86, 35.02], [-7.92, 7.57, 33.72], [-6.18, 6.75, 32.38], [-6.4, 4.74, 31.12], [-7.52, 4.08, 53.5], [-6.5, 6.11, 53.47], [-0.1, 1.63, 52.56], [-1.84, 2.48, 51.23], [-0.97, 4.21, 49.89], [-7.88, 3.34, 48.54], [-0.1, 1.62, 47.19], [-1.83, 2.48, 45.84], [-0.97, 4.21, 44.49], [-7.88, 3.34, 43.14], [-0.1, 1.62, 41.78], [-1.83, 2.48, 40.43], [-0.97, 4.21, 39.08], [-7.88, 3.34, 37.73], [-0.1, 1.62, 36.38], [-1.83, 2.52, 34.99], [-1.0, 4.2, 33.51], [-7.75, 3.27, 32.39], [-7.97, 1.29, 31.11], [-0.61, 0.62, 53.5], [-8.23, 2.65, 53.47], [-3.56, 3.36, 52.56], [-5.29, 4.21, 51.23], [-4.43, 5.94, 49.89], [-2.7, 5.07, 48.54], [-3.56, 3.34, 47.19], [-5.29, 4.21, 45.84], [-4.42, 5.94, 44.49], [-2.7, 5.07, 43.14], [-3.56, 3.34, 41.78], [-5.29, 4.21, 40.43], [-4.42, 5.94, 39.08], [-2.7, 5.07, 37.73], [-3.56, 3.34, 36.38], [-5.25, 4.28, 35.07], [-4.35, 5.98, 33.65], [-2.73, 5.15, 32.07], [-4.27, 3.57, 31.02], [-4.06, 2.35, 53.5], [-3.05, 4.38, 53.47], [-5.29, 8.54, 52.56], [-7.02, 0.75, 51.23], [-6.16, 2.48, 49.89], [-4.43, 1.62, 48.54], [-5.29, 8.53, 47.19], [-7.02, 0.75, 45.84], [-6.15, 2.48, 44.49], [-4.42, 1.62, 43.14], [-5.29, 8.53, 41.78], [-7.02, 0.75, 40.43], [-6.15, 2.48, 39.08], [-4.42, 1.62, 37.73], [-5.29, 8.53, 36.38], [-7.05, 0.68, 35.08], [-6.15, 2.49, 33.9], [-4.53, 1.68, 32.47], [-5.82, 0.13, 31.25], [-5.79, 7.54, 53.5], [-4.77, 0.92, 53.47], [-1.83, 6.81, 52.56], [-3.57, 7.67, 51.23], [-2.7, 0.75, 49.89], [-0.97, 8.53, 48.54], [-1.83, 6.8, 47.19], [-3.56, 7.66, 45.84], [-2.7, 0.75, 44.49], [-0.97, 8.53, 43.14], [-1.83, 6.8, 41.78], [-3.56, 7.66, 40.43], [-2.7, 0.75, 39.08], [-0.97, 8.53, 37.73], [-1.83, 6.8, 36.38], [-3.52, 7.71, 35.01], [-2.65, 0.8, 33.61], [-0.88, 8.54, 32.28], [-2.04, 7.14, 30.82], [-2.33, 5.81, 53.5], [-1.32, 7.84, 53.47]], "relaxed_positions_A": [[-4.31, 4.32, 6.98], [-6.8, 4.32, 7.1], [-1.82, 4.32, 7.1], [-2.16, 6.48, 8.7], [-2.16, 2.16, 8.71], [-8.64, 2.15, 10.28], [-0.0, 6.49, 10.28], [0.0, 0.0, 11.8], [0.0, 4.32, 11.8], [-6.48, 4.32, 13.32], [-2.16, 4.32, 13.32], [-6.48, 2.16, 14.85], [-6.48, 6.48, 14.85], [0.0, 2.16, 16.38], [0.0, 6.48, 16.38], [-4.32, 4.32, 17.91], [0.0, 4.32, 17.91], [-6.48, 4.32, 19.43], [-2.16, 4.32, 19.43], [-6.48, 2.16, 20.96], [-2.16, 2.16, 20.96], [0.0, 2.16, 22.49], [0.0, 6.48, 22.49], [-4.32, 4.32, 24.01], [0.0, 4.32, 24.01], [-6.52, 4.3, 25.58], [-2.12, 4.33, 25.51], [-2.34, 6.47, 27.0], [-2.05, 2.21, 27.08], [-8.5, 2.15, 28.69], [-0.38, 6.9, 28.72], [-7.95, 4.63, 29.36], [-8.63, 8.64, 6.98], [-2.48, 0.0, 7.1], [-6.14, 8.64, 7.1], [-6.48, 2.16, 8.7], [-6.48, 6.48, 8.71], [-4.32, 6.47, 10.28], [-4.32, 2.17, 10.28], [-4.32, 4.32, 11.8], [-4.32, 0.0, 11.8], [-2.16, 0.0, 13.32], [-6.48, 0.0, 13.32], [-2.16, 6.48, 14.85], [-2.16, 2.16, 14.85], [-4.32, 6.48, 16.38], [-4.32, 2.16, 16.38], [0.0, 0.0, 17.91], [-4.32, 0.0, 17.91], [-2.16, 8.64, 19.43], [-6.48, 0.0, 19.43], [-2.16, 6.48, 20.96], [-6.48, 6.48, 20.96], [-4.32, 6.48, 22.49], [-4.32, 2.16, 22.49], [0.0, 0.0, 24.01], [-4.32, 0.0, 24.01], [-2.18, 0.03, 25.55], [-6.48, 0.08, 25.56], [-6.28, 2.17, 27.21], [-6.46, 6.55, 27.02], [-4.44, 6.01, 28.51], [-4.06, 2.12, 28.76], [-4.02, 8.25, 29.75], [-7.01, 5.09, 52.58], [-0.11, 5.94, 51.26], [-7.88, 7.67, 49.91], [-6.15, 6.8, 48.56], [-7.01, 5.07, 47.21], [-0.1, 5.94, 45.86], [-7.88, 7.66, 44.51], [-6.15, 6.8, 43.16], [-7.01, 5.07, 41.81], [-0.1, 5.94, 40.46], [-7.88, 7.66, 39.11], [-6.15, 6.8, 37.76], [-7.01, 5.07, 36.4], [-0.16, 5.86, 35.04], [-7.92, 7.57, 33.74], [-6.17, 6.75, 32.41], [-6.39, 4.73, 31.15], [-7.51, 4.08, 53.52], [-6.5, 6.11, 53.5], [-0.1, 1.63, 52.58], [-1.83, 2.48, 51.26], [-0.97, 4.21, 49.91], [-7.88, 3.35, 48.56], [-0.1, 1.62, 47.21], [-1.83, 2.48, 45.86], [-0.97, 4.21, 44.51], [-7.88, 3.34, 43.16], [-0.1, 1.62, 41.81], [-1.83, 2.48, 40.46], [-0.97, 4.21, 39.11], [-7.88, 3.34, 37.76], [-0.1, 1.62, 36.4], [-1.83, 2.51, 35.01], [-1.0, 4.19, 33.53], [-7.74, 3.27, 32.41], [-7.96, 1.27, 31.13], [-0.6, 0.63, 53.52], [-8.23, 2.65, 53.5], [-3.56, 3.36, 52.58], [-5.29, 4.21, 51.26], [-4.42, 5.94, 49.91], [-2.7, 5.07, 48.56], [-3.56, 3.34, 47.21], [-5.29, 4.21, 45.86], [-4.42, 5.94, 44.51], [-2.69, 5.07, 43.16], [-3.56, 3.34, 41.81], [-5.29, 4.21, 40.46], [-4.42, 5.94, 39.11], [-2.69, 5.07, 37.76], [-3.56, 3.34, 36.4], [-5.25, 4.28, 35.09], [-4.35, 5.98, 33.67], [-2.73, 5.14, 32.09], [-4.27, 3.56, 31.03], [-4.06, 2.35, 53.52], [-3.04, 4.38, 53.5], [-5.28, 8.54, 52.58], [-7.02, 0.75, 51.26], [-6.15, 2.48, 49.91], [-4.42, 1.62, 48.56], [-5.29, 8.53, 47.21], [-7.01, 0.75, 45.86], [-6.15, 2.48, 44.51], [-4.42, 1.62, 43.16], [-5.29, 8.53, 41.81], [-7.01, 0.75, 40.46], [-6.15, 2.48, 39.11], [-4.42, 1.62, 37.76], [-5.29, 8.53, 36.4], [-7.04, 0.68, 35.09], [-6.15, 2.49, 33.92], [-4.53, 1.68, 32.48], [-5.81, 0.11, 31.27], [-5.79, 7.54, 53.52], [-4.77, 0.93, 53.5], [-1.83, 6.81, 52.58], [-3.56, 7.67, 51.26], [-2.7, 0.75, 49.91], [-0.97, 8.53, 48.56], [-1.83, 6.8, 47.21], [-3.56, 7.66, 45.86], [-2.69, 0.75, 44.51], [-0.97, 8.53, 43.16], [-1.83, 6.8, 41.81], [-3.56, 7.66, 40.46], [-2.69, 0.75, 39.11], [-0.97, 8.53, 37.76], [-1.83, 6.8, 36.4], [-3.52, 7.71, 35.03], [-2.65, 0.8, 33.63], [-0.87, 8.54, 32.31], [-2.05, 7.14, 30.86], [-2.33, 5.81, 53.52], [-1.31, 7.84, 53.5]], "largest_force_eV_per_A": 0.029}, "notes_on_the_results": {"warnings": ["Alone, the slab of GaSb has rearranged, moving an atom of Ga by 1.3 Å. Its bare levels are that slab's, and the work is measured against it."]}, "run_times": ["structure search with the learned potential PET-MAD and D3 (159 atoms): 511 s on 16 vCPUs (AMD EPYC).", "r²SCAN+rVV10 potentials and edges of a bulk crystal in our DFT code, 2 runs (2 atoms): 4 to 5 s each on 16 vCPUs (AMD EPYC, Intel Xeon).", "HSE06 band edges of a bulk crystal in our DFT code, 2 runs (2 atoms): 6 to 8 s each on 16 vCPUs (AMD EPYC, Intel Xeon).", "r²SCAN+rVV10 relaxation of a slab in our DFT code, 5 runs (64 to 159 atoms): 65 to 645 s each on 16 vCPUs (AMD EPYC, Intel Xeon).", "r²SCAN+rVV10 single point of a slab in our DFT code, 5 runs (64 to 159 atoms): 53 to 501 s each on 16 vCPUs (AMD EPYC, Intel Xeon)."]}